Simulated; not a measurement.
{"formula": "Sr5Ga2F16", "space_group": "Ccce", "property": "phonon spectrum", "method": {"name": "harmonic phonons by finite displacements in r²SCAN", "program": "The DFT code for the forces and phonopy 4.13 for the interpolation, with our own scripts for the force constants and sums", "known_error": "In our tests of r²SCAN on insulators without moments, the highest optical frequency at Γ, without any longitudinal shift, was typically 1.3% from the measured one (91 crystals) and the entropy at 298 K 1.2% (62), with nine in ten within about 6 and 4%, but one soft polar mode was 30% too low."}, "notes": ["The force constants are from frozen waves at 6 distinct wavevectors, on a superlattice that is at least 14 Å across.", "The LO–TO splitting is from Born charges and ε∞ found by perturbation theory with r²SCAN.", "The sums over the modes are given whether or not the crystal survives to each temperature, and leave out anharmonicity and thermal expansion.", "An instability between the calculated wavevectors could be missed, as could a weak one to a uniform strain.", "The Debye temperature is that of a Debye spectrum with the same mean frequency, and can lie far from the usual one, which rests on the sound waves.", "The dispersion's lines are in the reciprocal axes of the conventional cell, and run from Γ up to the wave that doubles the primitive cell. A point with * is interpolated, which is least sure for the lowest branches, and can make a real mode imaginary. At ζ = 0 the longitudinal modes have their shift for that direction. Only the lowest and the highest modes are listed, and … stands for the rest.", "Wavevectors q are in the reciprocal axes of the conventional cell. After ≡ comes the shortest equivalent one.", "The remaining notes are on the crystal's structure and ground state.", "The gap of a halide in r²SCAN is typically 25 to 35% too narrow, by our tests."], "caution": "Some of these results are doubtful; see the notes after them.", "values": {"has_imaginary_modes": null, "highest_frequency_cm-1": 585, "optical_frequencies_at_gamma_cm-1": [17, 34, 35, 48, 49, 65, 68, 71, 79, 79, 84, 84, 89, 90, 95, 96, 98, 99, 102, 109, 111, 114, 117, 120, 124, 126, 126, 130, 132, 133, 136, 137, 143, 144, 144, 148, 152, 153, 153, 164, 166, 169, 173, 175, 177, 178, 179, 180, 183, 186, 190, 190, 195, 195, 196, 197, 199, 203, 203, 205, 206, 206, 210, 214, 219, 222, 224, 230, 231, 232, 233, 236, 238, 241, 243, 246, 250, 250, 251, 252, 254, 258, 262, 262, 265, 276, 277, 282, 283, 283, 286, 293, 294, 298, 301, 304, 307, 313, 319, 319, 320, 321, 322, 325, 329, 330, 331, 341, 345, 357, 364, 387, 391, 407, 413, 415, 425, 426, 427, 462, 463, 469, 474, 507, 508, 521, 523, 524, 540, 547, 550, 568, 578, 583, 585], "frequencies_at_zone_boundary_cm-1": {"q = (1, 0, 0) ≡ (0, 1, 0)": [12, 36, 53, 60, 61, 65, 70, 72, 77, 78, 79, 80, 81, 83, 84, 87, 93, 96, 96, 99, 105, 105, 106, 118, 120, 120, 122, 124, 125, 125, 130, 134, 136, 136, 140, 140, 143, 150, 151, 154, 157, 161, 165, 165, 166, 168, 174, 175, 176, 177, 180, 183, 187, 191, 192, 192, 193, 194, 194, 195, 196, 197, 201, 205, 208, 213, 216, 217, 220, 223, 228, 228, 232, 232, 234, 239, 239, 240, 242, 244, 246, 253, 256, 256, 257, 264, 265, 271, 272, 278, 279, 285, 286, 287, 291, 296, 297, 297, 301, 303, 307, 312, 316, 317, 318, 319, 334, 343, 347, 347, 356, 361, 365, 366, 387, 389, 409, 411, 413, 420, 432, 448, 467, 472, 479, 492, 513, 520, 521, 528, 528, 532, 547, 566, 568, 571, 575, 579], "q = (0, 0, 1/2)": [19, 19, 26, 26, 34, 34, 55, 55, 57, 57, 78, 78, 81, 81, 90, 90, 95, 95, 95, 95, 104, 104, 109, 109, 110, 110, 119, 119, 121, 121, 129, 129, 132, 132, 143, 143, 145, 145, 159, 159, 159, 159, 166, 166, 171, 171, 174, 174, 181, 181, 185, 185, 188, 188, 193, 193, 196, 196, 199, 199, 202, 202, 206, 206, 211, 211, 214, 214, 224, 224, 225, 225, 238, 238, 240, 240, 249, 249, 249, 249, 250, 250, 255, 255, 260, 260, 264, 264, 280, 280, 281, 281, 286, 286, 295, 295, 303, 303, 314, 314, 314, 314, 320, 320, 322, 322, 328, 328, 336, 336, 351, 351, 366, 366, 389, 389, 408, 408, 422, 422, 427, 427, 462, 462, 472, 472, 508, 508, 522, 522, 543, 543, 552, 552, 579, 579, 584, 584], "q = (1/2, 1/2, 1/2)": [23, 23, 43, 43, 57, 57, 65, 65, 70, 70, 73, 73, 83, 83, 84, 84, 96, 96, 98, 98, 102, 102, 108, 108, 117, 117, 125, 125, 128, 128, 135, 135, 137, 137, 143, 143, 145, 145, 156, 156, 159, 159, 166, 166, 171, 171, 174, 174, 181, 181, 186, 186, 191, 191, 194, 194, 196, 196, 198, 198, 200, 200, 208, 208, 213, 213, 216, 216, 224, 224, 226, 226, 234, 234, 236, 236, 239, 239, 244, 244, 253, 253, 257, 257, 261, 261, 264, 264, 273, 273, 283, 283, 287, 287, 296, 296, 302, 302, 304, 304, 309, 309, 312, 312, 319, 319, 336, 336, 336, 336, 355, 355, 360, 360, 387, 387, 394, 394, 423, 423, 441, 441, 478, 478, 486, 486, 513, 513, 525, 525, 533, 533, 547, 547, 573, 573, 580, 580], "q = (1/2, 1/2, 0)": [25, 25, 43, 43, 51, 51, 63, 63, 64, 64, 73, 73, 82, 82, 87, 87, 91, 91, 96, 96, 107, 107, 113, 113, 122, 122, 124, 124, 133, 133, 134, 134, 140, 140, 143, 143, 149, 149, 150, 150, 152, 152, 164, 164, 173, 173, 173, 173, 184, 184, 186, 186, 189, 189, 194, 194, 196, 196, 198, 198, 200, 200, 206, 206, 212, 212, 219, 219, 224, 224, 229, 229, 230, 230, 236, 236, 239, 239, 244, 244, 254, 254, 257, 257, 259, 259, 266, 266, 272, 272, 282, 282, 286, 286, 294, 294, 302, 302, 304, 304, 309, 309, 315, 315, 322, 322, 331, 331, 338, 338, 353, 353, 362, 362, 386, 386, 396, 396, 422, 422, 442, 442, 477, 477, 487, 487, 513, 513, 527, 527, 531, 531, 547, 547, 573, 573, 580, 580], "q = (1, 0, 1/2) ≡ (0, 1, 1/2)": [27, 27, 57, 57, 72, 72, 76, 76, 76, 76, 78, 78, 85, 85, 91, 91, 94, 94, 97, 97, 99, 99, 101, 101, 118, 118, 122, 122, 125, 125, 130, 130, 139, 139, 146, 146, 146, 146, 150, 150, 157, 157, 165, 165, 165, 165, 176, 176, 177, 177, 186, 186, 190, 190, 191, 191, 191, 191, 195, 195, 199, 199, 202, 202, 208, 208, 220, 220, 222, 222, 227, 227, 230, 230, 234, 234, 240, 240, 241, 241, 250, 250, 256, 256, 261, 261, 270, 270, 277, 277, 283, 283, 284, 284, 294, 294, 298, 298, 300, 300, 308, 308, 315, 315, 324, 324, 330, 330, 355, 355, 360, 360, 362, 362, 389, 389, 412, 412, 413, 413, 441, 441, 469, 469, 486, 486, 517, 517, 524, 524, 530, 530, 558, 558, 568, 568, 578, 578]}, "dispersion_cm-1": {"(ζ, 0, 0)": {"ζ = 0": [0, 0, 0, 17, 34, 35, 49, 52, 65, 71, 73, 79, 79, 84, 89, 90, 95, "…", 550, 568, 578, 583, 585], "ζ = 1/2*": [34, 35, 38, 40, 43, 52, 56, 61, 63, 68, 81, 82, 82, 85, 88, "…", 544, 573, 575, 577, 580], "ζ = 1": [12, 36, 53, 60, 61, 65, 70, 72, 77, 78, 79, 80, 81, 83, 84, "…", 566, 568, 571, 575, 579]}, "(0, ζ, 0)": {"ζ = 0": [0, 0, 0, 17, 34, 35, 48, 49, 65, 68, 71, 79, 79, 84, 84, 90, 95, 96, "…", 567, 568, 578, 583, 585], "ζ = 1/2*": [18, 35, 36, 39, 48, 64, 64, 66, 70, 72, 72, 75, 76, 80, 82, 87, "…", 567, 568, 574, 580, 581], "ζ = 1": [12, 36, 53, 60, 61, 65, 70, 72, 77, 78, 79, 80, 81, 83, 84, "…", 566, 568, 571, 575, 579]}, "(0, 0, ζ)": {"ζ = 0": [0, 0, 0, 17, 34, 35, 48, 49, 65, 68, 71, 79, 79, 84, 84, 89, 94, 95, "…", 552, 578, 581, 583, 585], "ζ = 1/4*": [11, 13, 21, 30, 32, 32, 43, 51, 61, 71, 78, 79, 80, 82, 83, "…", 552, 578, 581, 584, 585], "ζ = 1/2": [19, 19, 26, 26, 34, 34, 55, 55, 57, 57, 78, 78, 81, 81, 91, 91, 95, 95, 95, 95, 104, 104, 109, 109, 110, 110, 119, 119, 121, 121, "…", 522, 522, 543, 543, 552, 552, 579, 579, 584, 584]}}, "density_of_states": {"bin_width_cm-1": 40, "percent_of_modes": [2, 7, 10, 11, 14, 12, 10, 10, 6, 3, 3, 2, 3, 4, 3]}, "mean_frequency_cm-1": 247, "mean_frequency_by_element_cm-1": {"Sr": 137, "Ga": 267, "F": 278}, "debye_temperature_of_the_mean_frequency_K": 473, "widest_gap_cm-1": 15, "branch_groups": [{"branches": 114, "range_cm-1": [0, 368], "kinetic_energy_percent": {"F": 66, "Sr": 26}}, {"branches": 8, "range_cm-1": [383, 448], "kinetic_energy_percent": {"F": 97}}, {"branches": 4, "range_cm-1": [462, 494], "kinetic_energy_percent": {"F": 80, "Ga": 19}}, {"branches": 12, "range_cm-1": [507, 585], "kinetic_energy_percent": {"F": 85, "Ga": 15}}], "zero_point_energy_meV_per_atom": 45.9, "vibrational_free_energy_meV_per_atom": {"50 K": 45, "100 K": 43, "200 K": 29, "298 K": 5, "600 K": -107, "1000 K": -314}, "vibrational_entropy_J_per_K_mol_atoms": {"50 K": 2.6, "100 K": 8.1, "200 K": 18.8, "298 K": 27.0, "600 K": 43.1, "1000 K": 55.5}, "isochoric_heat_capacity_J_per_K_mol_atoms": {"50 K": 4.8, "100 K": 11.6, "200 K": 18.9, "298 K": 21.7, "600 K": 24.0, "1000 K": 24.6}, "isochoric_specific_heat_at_298_K_J_per_g_K": 0.566, "mean_on_site_force_constant_N_per_m": {"Sr": 121, "Ga": 397, "F": 108}, "rms_displacement_along_one_axis_at_298_K_Å": null, "rms_displacement_along_one_axis_at_0_K_Å": null, "rms_displacement_by_axis_at_298_K_Å": null}, "structure": {"origin_choice": 2, "cell": {"a": 7.525, "b": 12.625, "c": 14.233}, "sites": [["Sr", "4a", 0, 0.25, 0.25], ["Sr", "8g", 0, 0.25, 0.5335], ["Sr", "8h", 0.25, 0, 0.118], ["Ga", "8h", 0.25, 0, 0.3678], ["F", "16i", 0.0428, 0.0871, 0.8694], ["F", "16i", 0.1405, 0.0816, 0.4625], ["F", "16i", 0.167, 0.0872, 0.2715], ["F", "16i", 0.1894, 0.198, 0.1011]], "relaxed_in": "r²SCAN", "starting_structure": "a guess, made by putting other elements into another crystal's structure, and relaxing or resizing it with learned potentials"}, "ground_state": {"method": "r²SCAN", "program": "dft", "energy_above_hull_meV_per_atom": 4, "magnetic_order": "none"}, "notes_on_the_results": {"notes": ["The mode of 12 cm⁻¹ at the zone-boundary point q = (1, 0, 0) ≡ (0, 1, 0) is within the calculation's noise of zero, and so might be imaginary.", "The optical frequencies at Γ are without the shift of the longitudinal modes, which takes none above the highest.", "The zone's boundary is listed only where a wave doubles the cell. The softest mode there has 73% of its kinetic energy on F and 18% on Sr. F moves furthest.", "A mode at Γ or on the zone's boundary is too soft, beside the calculation's noise, to be sure of its frequency or that it's real, so the displacements are unsettled and may be far off, and the sums at 50 to 200 K are less sure than the rest."]}, "run_times": {"this_property": ["r²SCAN single point (46 atoms, 24 k-points): 97 s on 4 vCPUs (Intel Xeon).", "r²SCAN single point, 163 runs: from 11 s (46 atoms, 24 k-points) to 1.8 min (92 atoms, 12 k-points) on 16 vCPUs, summing to 2.5 h.", "r²SCAN DFPT permittivity and Born charges with their ground state (46 atoms, 18 k-points, further k-points of its own for the field's response): 44 s on 16 vCPUs (Intel Xeon).", "phonopy, phonon spectrum and thermal properties from given force constants (46 atoms): 8 s on 4 vCPUs (AMD EPYC).", "phonopy, phonon density of states from given force constants (46 atoms): 4 s on 4 vCPUs (AMD EPYC).", "phonopy, phonon dispersion from given force constants (46 atoms): 2 s on 4 vCPUs (AMD EPYC).", "Together these used 41 vCPU-hours."]}}